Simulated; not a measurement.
{"formula": "Zr5Mn4Zn", "space_group": "P4/mmm", "property": "altermagnetism and spin splitting", "method": {"name": "r²SCAN", "program": "dft", "known_error": "Its classing of a given order agreed with a second analysis for all 137 antiferromagnets in our tests, so it is as sure as the calculated order and structure."}, "notes": ["The remaining notes are on the crystal's structure and ground state.", "r²SCAN can give a metal moments that are too large, or that the real one lacks, and can choose the wrong order.", "r²SCAN's large moments on Mn made several metals' volumes over 5% too large in our tests."], "caution": "The crystal's structure or ground state is in some doubt; see the notes after the results.", "values": {"is_altermagnet": false, "largest_spin_moment_within_a_sphere_μB": 3.7}, "structure": {"cell": {"a": 3.092, "c": 19.729}, "sites": [["Zr", "1a", 0, 0, 0], ["Zr", "2g", 0, 0, 0.1992], ["Zr", "2g", 0, 0, 0.4008], ["Mn", "2h", 0.5, 0.5, 0.1013], ["Mn", "2h", 0.5, 0.5, 0.3008], ["Zn", "1d", 0.5, 0.5, 0.5]], "relaxed_in": "r²SCAN", "starting_structure": "a guess, made by putting other elements into a known structure and scaling its cell"}, "ground_state": {"method": "r²SCAN", "program": "dft", "energy_above_hull_meV_per_atom": 105, "magnetic_order": "antiferromagnetic", "kind_of_order_is_decided_in_this_method": false}, "notes_on_the_results": {"notes": ["In the calculated order, spins are parallel out to 3.09 Å, and opposed in all of the Mn1–Mn2 pairs at 3.94 Å and in none of the Mn1–Mn1 pairs at 4.00 Å. An element's sites are numbered as they come in the structure. The real crystal's pattern can be another.", "It isn't an altermagnet, since a translation takes one spin's atoms to the other's, which makes the two spins' bands the same at every k-point. None of the orders that were searched is one.", "The remaining notes are on the crystal's structure and ground state.", "The crystal's relaxation moved far from the starting structure.", "The magnetic order is undecided, since the lowest states are too close to rank with confidence."]}}